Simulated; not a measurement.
{"title": "Ordered monolayers of R–SH (R = octadecyl) on bare Cu(100)", "method": "Plane-wave PAW DFT in VASP 6.6.1, at 0 K with no vibrations. rev-vdW-DF2 relaxed the structures, and r²SCAN+rVV10, optB88-vdW and BEEF-vdW are single points on those. The three vdW-DFs use VASP's recommended PAW datasets at 500 eV, and r²SCAN+rVV10 harder ones at 600 eV. The single points have real-space projectors, a dipole correction and on a metal a finer mesh of k-points than the relaxations. Smearing is Gaussian, of 0.15 eV on a metal and otherwise 0.03, and energies are extrapolated to none. At each density, rigid molecules with extended chains were packed from random starts, the learned potential PET-MAD-S with D3 relaxed and varied the best of those, and DFT relaxed the lowest few. The free molecule is the lowest of up to four conformers, with its chain extended.", "known_errors": "This kind of calculation missed our marks against measured monolayers, each of which was compared at its measured density, or else at the one with the lowest energy per molecule. For 33 layers the change of work function was off by 0.5 to 0.6 eV (69 to 87%, by the functional), mostly too negative, which is about as poor as guessing one value. Only 8 of those were measured from a clean face, and there rev-vdW-DF2 was off by 0.4 eV (56%). The tilts of 22 were off by 23° (109%), mostly too large. The thicknesses of 13 were off by 18%, and the densities of 18 by 19%, both mostly too small. The energies are unchecked. A second, harder search of 55 random layers found a packing over 0.1 eV lower for 3 of them, by up to 0.3 eV (16%). It moved their changes of work function, which depend strongly on the packing, by about 0.14 eV (12%) on average, and by up to 1.6 eV. Finer k-points moved 16 layers' energies by at most 0.02 eV (0.3% on average). The layer is a perfect crystal with at most three molecules in its cell, on a flat face. So small a cell can space the heads unevenly, which overstates a layer's crowding. A real layer has disordered chains, domains and pinholes, and may rebuild the face, as thiolates do on Cu, Ag and Au by binding adatoms. The search started from the stated form of the head, with acidic protons free to move, so another form may be lower. No barrier to forming the layer, or to its falling apart, was calculated. The energies leave out the entropy that a gas loses on binding, and any solvent, so they don't by themselves say which density forms. ", "face": {"name": "bare Cu(100)", "made": "The slab was cut from the bulk crystal, with 4 atomic layers. The lowest 2 are held at the bulk's places. It keeps the lattice constants of r²SCAN+rVV10, and was relaxed again in each layer's own cell."}, "molecule": {"formula": "C₁₈H₃₈S", "smiles": "SCCCCCCCCCCCCCCCCCC", "R": "octadecyl"}, "equation": "R–SH → RS* + ½ H₂", "notation": "* marks what is on the face, and a negative energy is downhill from the clean face and the gas. A tilt is from the face's normal, and the thickness runs from the clean face's highest atom to each molecule's highest, both other than H, and is averaged over the cell's molecules. The change of work function is that of the vacuum level over the face, against that under the slab.", "layers": [{"molecules_per_nm²": 5.26, "area_per_molecule_Å²": 19.0, "molecules_in_the_cell": 2, "k_points": "6×9", "energy_of_the_equation_per_molecule_eV": {"rev-vdW-DF2": -2.88, "r²SCAN+rVV10": -3.21, "optB88-vdW": -3.48, "BEEF-vdW": -1.94}, "energy_per_area_in_rev-vdW-DF2_eV_per_nm²": -15.1, "change_of_work_function_eV": {"rev-vdW-DF2": -1.83, "r²SCAN+rVV10": -1.87, "optB88-vdW": -1.8, "BEEF-vdW": -1.66}, "work_function_of_the_clean_slab_eV": {"rev-vdW-DF2": 4.83, "r²SCAN+rVV10": 4.66, "optB88-vdW": 4.83, "BEEF-vdW": 4.74}, "tilt_of_each_tail_degrees": [29, 30], "thickness_Å": 21.8, "gauche_bonds_within_the_cell's_tails": 0, "each_molecule's_bonds_to_the_face_Å": ["S–Cu 2.25, S–Cu 2.26, S–Cu 2.48, S–Cu 2.67", "S–Cu 2.31, S–Cu 2.33, S–Cu 2.34, S–Cu 2.36"], "packings_relaxed_with_the_potential": 78, "DFT's_other_packings_above_it_eV_per_molecule": [0.05, 0.07]}, {"molecules_per_nm²": 4.51, "area_per_molecule_Å²": 22.2, "molecules_in_the_cell": 2, "k_points": "5×7", "energy_of_the_equation_per_molecule_eV": {"rev-vdW-DF2": -2.89, "r²SCAN+rVV10": -3.18, "optB88-vdW": -3.46, "BEEF-vdW": -2.26}, "energy_per_area_in_rev-vdW-DF2_eV_per_nm²": -13.0, "change_of_work_function_eV": {"rev-vdW-DF2": -1.91, "r²SCAN+rVV10": -1.96, "optB88-vdW": -1.84, "BEEF-vdW": -1.74}, "work_function_of_the_clean_slab_eV": {"rev-vdW-DF2": 4.81, "r²SCAN+rVV10": 4.65, "optB88-vdW": 4.83, "BEEF-vdW": 4.73}, "tilt_of_each_tail_degrees": [37, 36], "thickness_Å": 20.3, "gauche_bonds_within_the_cell's_tails": 0, "each_molecule's_bonds_to_the_face_Å": ["S–Cu 2.26, S–Cu 2.32, S–Cu 2.35, S–Cu 2.45", "S–Cu 2.34, S–Cu 2.35, S–Cu 2.36, S–Cu 2.36"], "packings_relaxed_with_the_potential": 80, "DFT's_other_packings_above_it_eV_per_molecule": [0.06, 0.07]}, {"molecules_per_nm²": 3.94, "area_per_molecule_Å²": 25.4, "molecules_in_the_cell": 1, "k_points": "8×9", "energy_of_the_equation_per_molecule_eV": {"rev-vdW-DF2": -2.91, "r²SCAN+rVV10": -3.24, "optB88-vdW": -3.5, "BEEF-vdW": -2.13}, "energy_per_area_in_rev-vdW-DF2_eV_per_nm²": -11.5, "change_of_work_function_eV": {"rev-vdW-DF2": -1.51, "r²SCAN+rVV10": -1.55, "optB88-vdW": -1.52, "BEEF-vdW": -1.37}, "work_function_of_the_clean_slab_eV": {"rev-vdW-DF2": 4.82, "r²SCAN+rVV10": 4.66, "optB88-vdW": 4.82, "BEEF-vdW": 4.73}, "tilt_of_each_tail_degrees": [48], "thickness_Å": 17.4, "gauche_bonds_within_the_cell's_tails": 0, "each_molecule's_bonds_to_the_face_Å": ["S–Cu 2.31, S–Cu 2.31, S–Cu 2.46, S–Cu 2.49"], "packings_relaxed_with_the_potential": 68, "DFT's_other_packings_above_it_eV_per_molecule": [0.01, 0.05]}], "between_the_densities": {"molecules_per_nm²_with_the_lowest_energy_per_molecule": {"rev-vdW-DF2": 3.94, "r²SCAN+rVV10": 3.94, "optB88-vdW": 3.94, "BEEF-vdW": 4.51}, "one_density_is_within_0.05_eV_of_the_lowest_in_every_method": false, "energy_of_each_added_molecule_eV": {"from 3.94 to 4.51 per nm²": {"rev-vdW-DF2": -2.7, "r²SCAN+rVV10": -2.7, "optB88-vdW": -3.2, "BEEF-vdW": -3.2}, "from 4.51 to 5.26 per nm²": {"rev-vdW-DF2": -2.8, "r²SCAN+rVV10": -3.4, "optB88-vdW": -3.6, "BEEF-vdW": 0.0}}, "note": "An added molecule's energy is a small difference between two layers, which magnifies their errors several times."}, "structure_of_one_layer": {"molecules_per_nm²": 4.51, "cell_Å": [[-7.552, 2.518, 0.0], [-2.518, -5.035, 0.0], [0.0, 0.0, 48.0]], "atoms_Å": ["Cu -6.29 -1.26 1.00 held", "Cu -5.04 0.00 2.78 held", "Cu -3.78 1.27 4.68", "Cu -5.05 -2.55 6.51", "Cu -6.29 1.26 1.00 held", "Cu -7.55 -2.52 2.78 held", "Cu -6.29 -1.27 4.67", "Cu -5.01 -0.02 6.53", "Cu -3.78 -1.26 1.00 held", "Cu -2.52 0.00 2.78 held", "Cu -3.79 -3.78 4.65", "Cu -2.48 -2.56 6.45", "Cu -3.78 1.26 1.00 held", "Cu -5.04 -2.52 2.78 held", "Cu -3.78 -1.25 4.60", "Cu -2.50 0.02 6.49", "Cu -1.26 -1.26 1.00 held", "Cu 0.00 0.00 2.78 held", "Cu -8.80 -1.25 4.64", "Cu -7.57 -0.02 6.47", "Cu -3.78 -3.78 1.00 held", "Cu -2.52 -2.52 2.78 held", "Cu -1.27 -1.26 4.63", "Cu -0.04 0.04 6.41", "Cu -8.81 -1.26 1.00 held", "Cu -7.55 0.00 2.78 held", "Cu -6.27 1.23 4.60", "Cu -7.54 -2.48 6.50", "S -6.45 1.37 7.95", "C -6.95 1.81 9.67", "C -6.46 3.19 10.09", "C -6.87 3.49 11.53", "C -6.33 4.80 12.08", "C -6.76 5.06 13.52", "C -6.20 6.35 14.11", "C -6.66 6.59 15.55", "C -6.12 7.87 16.16", "C -6.60 8.11 17.59", "C -6.06 9.40 18.21", "C -6.57 9.63 19.64", "C -6.03 10.91 20.27", "C -6.54 11.14 21.69", "C -6.00 12.42 22.33", "C -6.51 12.64 23.76", "C -5.98 13.91 24.41", "C -6.51 14.13 25.83", "C -5.96 15.41 26.48", "H -8.05 1.75 9.68", "H -6.56 1.03 10.33", "H -6.87 3.95 9.40", "H -5.36 3.24 9.98", "H -6.53 2.66 12.19", "H -7.97 3.49 11.60", "H -6.66 5.64 11.44", "H -5.22 4.80 12.02", "H -7.86 5.08 13.57", "H -6.45 4.20 14.15", "H -5.10 6.32 14.08", "H -6.50 7.21 13.48", "H -6.37 5.73 16.18", "H -7.77 6.61 15.58", "H -5.01 7.84 16.15", "H -6.40 8.74 15.53", "H -6.32 7.25 18.22", "H -7.71 8.14 17.60", "H -4.95 9.36 18.22", "H -6.34 10.26 17.58", "H -7.67 9.66 19.63", "H -6.29 8.76 20.27", "H -4.92 10.88 20.28", "H -6.30 11.78 19.63", "H -6.27 10.27 22.32", "H -7.64 11.18 21.68", "H -6.27 13.29 21.70", "H -4.89 12.38 22.34", "H -7.62 12.67 23.74", "H -6.25 11.77 24.38", "H -4.87 13.88 24.43", "H -6.24 14.79 23.78", "H -6.25 13.26 26.46", "H -7.61 14.17 25.80", "H -6.37 15.56 27.49", "H -6.22 16.30 25.87", "H -4.87 15.37 26.56", "S -3.73 -1.30 8.00", "C -4.20 -1.07 9.79", "C -3.65 0.23 10.38", "C -4.05 0.41 11.85", "C -3.56 1.72 12.47", "C -4.01 1.91 13.92", "C -3.51 3.21 14.55", "C -3.98 3.43 15.99", "C -3.45 4.71 16.63", "C -3.95 4.94 18.06", "C -3.41 6.22 18.69", "C -3.92 6.45 20.12", "C -3.38 7.74 20.76", "C -3.89 7.97 22.18", "C -3.36 9.25 22.82", "C -3.88 9.47 24.24", "C -3.33 10.73 24.90", "C -3.84 10.94 26.33", "C -3.27 12.19 26.99", "H -5.31 -1.09 9.81", "H -3.83 -1.95 10.34", "H -4.02 1.08 9.78", "H -2.55 0.24 10.29", "H -3.67 -0.44 12.45", "H -5.16 0.36 11.94", "H -3.93 2.57 11.86", "H -2.46 1.76 12.42", "H -5.12 1.89 13.97", "H -3.67 1.05 14.53", "H -2.40 3.23 14.53", "H -3.83 4.07 13.93", "H -3.67 2.56 16.61", "H -5.09 3.43 16.01", "H -2.34 4.70 16.62", "H -3.74 5.58 16.00", "H -3.66 4.07 18.68", "H -5.05 4.96 18.06", "H -2.30 6.19 18.70", "H -3.68 7.09 18.06", "H -5.02 6.48 20.11", "H -3.64 5.59 20.75", "H -2.27 7.70 20.77", "H -3.65 8.60 20.12", "H -3.63 7.10 22.81", "H -5.00 8.00 22.16", "H -3.62 10.12 22.19", "H -2.25 9.21 22.84", "H -4.99 9.51 24.23", "H -3.62 8.59 24.87", "H -2.23 10.70 24.91", "H -3.60 11.62 24.29", "H -3.58 10.05 26.94", "H -4.94 10.99 26.32", "H -3.67 12.34 28.01", "H -3.51 13.10 26.41", "H -2.17 12.14 27.07"]}, "run_times": ["rev-vdW-DF2 relaxation of a molecule in VASP, with the learned potential PET-MAD-S choosing the steps, 2 runs (57 atoms): 484 to 577 s each on 32 vCPUs (AMD EPYC).", "single points of a molecule in VASP, in rev-vdW-DF2, optB88-vdW, BEEF-vdW (57 atoms): 556 s on 32 vCPUs (AMD EPYC).", "single points of a molecule in VASP, in r²SCAN+rVV10 (57 atoms): 564 s on 32 vCPUs (AMD EPYC).", "rev-vdW-DF2 relaxation of a molecule in VASP, with the learned potential PET-MAD-S choosing the steps (2 atoms): 160 s on 8 vCPUs (AMD EPYC).", "single points of a molecule in VASP, in rev-vdW-DF2, optB88-vdW, BEEF-vdW (2 atoms): 206 s on 8 vCPUs (AMD EPYC).", "single points of a molecule in VASP, in r²SCAN+rVV10 (2 atoms): 183 s on 8 vCPUs (AMD EPYC).", "search over packings with the learned potential PET-MAD-S and D3, 2 runs (136 to 140 atoms): 952 to 1,884 s each on 32 vCPUs (AMD EPYC).", "rev-vdW-DF2 relaxation in VASP, with the learned potential PET-MAD-S choosing the steps, 10 runs (72 to 140 atoms): 2,358 to 16,977 s each on 32 vCPUs (AMD EPYC, Intel Xeon).", "rev-vdW-DF2 relaxation in VASP, with the learned potential PET-MAD-S choosing the steps, 8 runs (16 to 28 atoms): 620 to 1,983 s each on 16 vCPUs (AMD EPYC, Intel Xeon).", "single points in VASP, in rev-vdW-DF2, optB88-vdW, BEEF-vdW, 5 runs (72 to 140 atoms): 1,105 to 5,819 s each on 32 vCPUs (AMD EPYC).", "single points in VASP, in rev-vdW-DF2, optB88-vdW, BEEF-vdW, 5 runs (16 to 28 atoms): 1,541 to 3,002 s each on 16 vCPUs (AMD EPYC, Intel Xeon).", "single points in VASP, in r²SCAN+rVV10, 6 runs (16 to 140 atoms): 1,419 to 5,037 s each on 32 vCPUs (AMD EPYC, Intel Xeon).", "single points in VASP, in rev-vdW-DF2, with spin, 3 runs (72 to 140 atoms): 622 to 2,276 s each on 32 vCPUs (AMD EPYC, Intel Xeon).", "search over packings with the learned potential PET-MAD-S and D3 (72 atoms): 484 s on 16 vCPUs (AMD EPYC)."]}